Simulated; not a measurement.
{"formula": "YRhPd4", "space_group": "Cmmm", "property": "orbital make-up of the electronic states", "method": {"name": "r²SCAN, with Löwdin's projections of the states", "program": "our DFT code", "known_error": "In our tests on 61 crystals, our DFT code and VASP agreed within 0.05 eV on a centre and 1 point on a share nine times in ten, but another choice of orbitals often changes a share by 10 to 60% of itself, and typically moves a centre by 0.1 eV, or by 0.3 for an early metal's d and 0.7 for a metal's p."}, "notes": ["Our DFT code projects the states on free atoms' orbitals, made orthogonal by Löwdin's method, and our own script averages over energy, so counts and shares are approximate.", "A shell's centre is the mean energy of the middle 80% of its filled states, over all its element's atoms, and its marks are the means around their 10% and 90% points. Its count includes its share of the bonds, so a formally empty shell has one too.", "Energies are from the Fermi level, and states are counted down to −12 eV, or −17 for Y 4d. A shell may have gaps between its marks, so its centre is a mean and needn't be a level. Weight in a distant band can pull a mark far out, and the centre too.", "Densities of states are of both spins, and are converged to about 5%, except beside narrow peaks and in dips. Those at the Fermi level are averaged over about 0.1 eV, so beside a steep edge they take in its tail.", "The rest of the states lies in shells that aren't named, such as most elements' outer s, or in no orbital, as between the atoms. Most metals' empty p shells aren't projected on, so their neighbours' counts and shares take in part of that weight.", "The d shell of Y is wide enough to take in part of the neighbours' states, so its weight in the filled states and at the Fermi level can be too high."], "values": {"filled_shells": {"Y 4d": {"electrons_per_atom": 1.7, "centre_eV": -2.58, "lower_mark_eV": -4.7, "upper_mark_eV": -0.7}, "Pd 4d": {"electrons_per_atom": 9.3, "centre_eV": -2.95, "lower_mark_eV": -4.8, "upper_mark_eV": -1.0}, "Rh 4d": {"electrons_per_atom": 8.3, "centre_eV": -2.16, "lower_mark_eV": -4.7, "upper_mark_eV": -0.5}}, "states_at_the_fermi_level_per_eV_per_atom": 0.77, "mean_states_per_eV_per_atom_in_ranges_from_the_fermi_level": {"−1.5 to 0 eV": 1.3, "−0.3 to 0 eV": 0.87, "0 to 0.3 eV": 0.7, "0 to 1.5 eV": 0.48}, "shares_at_the_fermi_level_percent": {"Pd 4d": 57, "Rh 4d": 27, "Y 4d": 5, "the rest": 12}, "states_at_the_fermi_level_per_eV_per_atom_of_its_element": {"Y 4d": 0.23, "Pd 4d": 0.66, "Rh 4d": 1.25}}, "structure": {"cell": {"a": 5.257, "b": 8.996, "c": 4.427}, "sites": [["Y", "2a", 0, 0, 0], ["Pd", "4f", 0.25, 0.25, 0.5], ["Pd", "4i", 0, 0.3377, 0], ["Rh", "2c", 0.5, 0, 0.5]], "relaxed_in": "r²SCAN", "starting_structure": "a guess, made by putting other elements into a known structure and scaling its cell"}, "ground_state": {"method": "r²SCAN", "program": "our DFT code", "energy_above_hull_meV_per_atom": 130, "magnetic_order": "none"}, "notes_on_the_results": {"notes": ["Within 1.5 eV of the Fermi level the density of states, per eV and atom and averaged over about 0.1 eV, is highest (2.29) at the lower end of that range. Within 1.5 eV of the Fermi level it is lowest (0.33) at +1.15 eV."]}, "run_times": {"this_property": ["Our DFT code, r²SCAN single point with density of states (6 atoms, 8×8×8 k-mesh, 15×15×15 k-mesh for the density of states): 32 s on 16 vCPUs (Intel Xeon)."]}}